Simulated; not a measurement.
{"series": "Thermal ALD from CoH(PF3)4 and SiH4 and then H2", "what_changes": "the film or its face", "about": "These values are gathered from the members' own records, and the series may have further members that aren't given here. A pair of members is compared in the methods that have both. The methods disagree on it if two put it in opposite orders, each by more than any stated margin, and it's otherwise too close to tell if one is within that margin. Signs are counted likewise. A percentage is null where the mean size is within the margin. Agreement between methods doesn't show that they're right.", "quantities": [{"quantity": "the lowest temperature at which the film grows, limited or not, in K", "methods_and_checks": ["Our own mean-field simulations of thermal ALD on one face of the film, every 25 °C from 50 to 650 °C, with rate constants from plane-wave DFT: rev-vdW-DF2's structures and vibrations, and each functional's single points. Doses are 10 Pa of the precursor for 2 s and 100 Pa of each co-reactant for 10 s. optB88-vdW is close kin to rev-vdW-DF2, and RPBE has no dispersion, which can give a molecule a false barrier to landing. The model has only the film's own surface and buries free carbon only where a quantity says so, so it can miss the decomposition that ends a real window. It assumes that by-products never return, so that an uphill cycle can run, that a dose of Si or B limits itself, and that just one layer of a compound film can react in a cycle, and mixes freely. It also assumes that H and a co-reactant's own species don't crowd the precursor's, though in DFT's layers they do. Many windows rest on that, so a note gives rev-vdW-DF2's value with shared crowding where it differs. Each cycle has its own list of steps, whose choice can change a carbon-bearing precursor's growth hundreds of times, and decide whether there is any. A full layer can jam, since a step's products need their whole size in it, which can give a false lack of growth. Growth can be very sensitive to those sizes: making one residue 7% smaller cut one cycle's a hundredfold, and giving fragments that differ only in H their own sizes, in place of one, moved some onsets by over 200 K, in several functionals alike. Growth counts as the film's where it's near its composition, the precursor doesn't go on depositing with its residues, and no one foreign solid stays favoured, with over one atom a nm² of its foreign elements on the face, through all the doses (in unlimited growth, the precursor's) of the last cycle, or of most of the last ones where they swing. One usually is after some dose, so a real film may be impure. Growth doesn't count as self-limited where a longer dose of the precursor, or of a co-reactant with Al or Zn, was found to raise the deposit steeply, to several layers. All four functionals put every checked deposition from a halide, a carbonyl or RuO4 too far uphill, by about half of its enthalpy's mean size, so a lack of growth, or etching, may be false even where they agree. This model missed our pass mark against published processes (70% of each outcome right, and temperatures within 50 K, better than guessing their median and 75% in order). So did an earlier version, whose cases guided its changes. It ran at its own doses, on flat faces, and is fitted to no case, but wasn't built blind to any. Growth counted, self-limited or not, at any temperature that the paper tried, unless one foreign solid stayed favoured. The figures are rev-vdW-DF2's. Its new cases are too few for a pass. Of 6 processes that grew the metal, it grew it in 3, but all of those are just old cases with one more dose. In 6 that grew an oxide or a nitride, it grew no metal, but nothing else either. For 7 precursors, its temperatures of decomposition were a mean 219 K from the published ones (42% of the absolute temperature; +162 K with its sign), or 120 K (23%; +40 K) if their carbon can become graphite, against 85 K for guessing their median. Many of the published ones are only upper bounds, and one is disputed. On the old cases, which are no test of the changes, it grew the metal in 19 of the 24 that did (RPBE in 4, and rev-vdW-DF2 in 2 if every adsorbate crowds every other), and wrongly in 3 of the 11 that didn't. It was off by 78 K (16%; +58 K) in 18 lowest reported temperatures of growth, against 47 K for guessing, and by 267 K (50%; +255 K) in 8 of decomposition, or 126 K (24%; +37 K) with graphite, against 86 K. Temperatures outside 50 to 650 °C count as those ends, and without graphite 9 of the 15 precursors didn't decompose below 650 °C. Most of the processes that grew the metal burn the ligands of Ru, Rh or Ir, and none confirms the model's growth from a chloride, or of a silicide or an aluminide. The model also missed our pass mark on published processes for Co, Cu, Ni, Pt, W and four nitrides, with no silicide or aluminide among them. They were listed beforehand, but the model was then changed after runs on closely related cycles, and a few weren't calculated. In rev-vdW-DF2 it grew the metal in 13 of 15 that did (7 if every adsorbate crowds every other, and 4 in RPBE), though two of those were only a Cu precursor's own decomposition. The count stayed at 13 until more of nitrogen's steps were added, which made it 14, but that came after these results had been seen, so the gain is no test. It grew the metal in just 2 of 12 more that had been set aside as poorer tests. It grew a conducting nitride in 2 of 10 that did, and only from 450 °C. Of 28 that gave an oxide, another nitride or nothing, it wrongly grew the conductor in 11 (4 with that crowding), and nothing in 14. With O₂ or O₃ as the only co-reactant, all 12 processes of Co, Cu, Ni and W really gave oxides, but it gave the metal in 7. It was off by a mean 122 K (23% of the absolute temperature; +89 K with its sign) in 11 lowest reported temperatures of growth, most of all on the nitrides, against 79 K for guessing their median. In 11 temperatures of decomposition, many only bounds and none on Cu or Ni, it was off by 264 K (51%; +264 K), or 135 K (26%; +84 K) with graphite, against 66 K. Those figures count as 650 °C the 2 that didn't grow below that, and the 7 that didn't decompose (1 with graphite)."], "members": [{"member": "CoSi(100)", "note": "None up to 923 K in rev-vdW-DF2, r²SCAN+rVV10, optB88-vdW and RPBE. Any metal from the precursor by itself grows at this compound face's rates, though it would soon cover the face, so such growth may be false. "}, {"member": "CoSi₂(110)", "note": "None up to 923 K in rev-vdW-DF2, r²SCAN+rVV10 and RPBE. Any metal from the precursor by itself grows at this compound face's rates, though it would soon cover the face, so such growth may be false. ", "optB88-vdW": 798.0}, {"member": "CoSi₂(111)", "note": "None up to 923 K in r²SCAN+rVV10 and RPBE. With shared crowding, none. Any metal from the precursor by itself grows at this compound face's rates, though it would soon cover the face, so such growth may be false. Growth counts as self-limited at 425 to 625 °C in optB88-vdW, though it's unlimited at a lower temperature. Only thresholds tell the two apart, so it may still rise in step with the dose.", "rev-vdW-DF2": 798.0, "optB88-vdW": 573.0}]}, {"quantity": "the lowest temperature at which the precursor by itself goes on depositing its metal, or a carbide, nitride, oxide or phosphide of it, in K", "methods_and_checks": ["Our own mean-field simulations of thermal ALD on one face of the film, every 25 °C from 50 to 650 °C, with rate constants from plane-wave DFT: rev-vdW-DF2's structures and vibrations, and each functional's single points. Doses are 10 Pa of the precursor for 2 s and 100 Pa of each co-reactant for 10 s. optB88-vdW is close kin to rev-vdW-DF2, and RPBE has no dispersion, which can give a molecule a false barrier to landing. The model has only the film's own surface and buries free carbon only where a quantity says so, so it can miss the decomposition that ends a real window. It assumes that by-products never return, so that an uphill cycle can run, that a dose of Si or B limits itself, and that just one layer of a compound film can react in a cycle, and mixes freely. It also assumes that H and a co-reactant's own species don't crowd the precursor's, though in DFT's layers they do. Many windows rest on that, so a note gives rev-vdW-DF2's value with shared crowding where it differs. Each cycle has its own list of steps, whose choice can change a carbon-bearing precursor's growth hundreds of times, and decide whether there is any. A full layer can jam, since a step's products need their whole size in it, which can give a false lack of growth. Growth can be very sensitive to those sizes: making one residue 7% smaller cut one cycle's a hundredfold, and giving fragments that differ only in H their own sizes, in place of one, moved some onsets by over 200 K, in several functionals alike. Growth counts as the film's where it's near its composition, the precursor doesn't go on depositing with its residues, and no one foreign solid stays favoured, with over one atom a nm² of its foreign elements on the face, through all the doses (in unlimited growth, the precursor's) of the last cycle, or of most of the last ones where they swing. One usually is after some dose, so a real film may be impure. Growth doesn't count as self-limited where a longer dose of the precursor, or of a co-reactant with Al or Zn, was found to raise the deposit steeply, to several layers. All four functionals put every checked deposition from a halide, a carbonyl or RuO4 too far uphill, by about half of its enthalpy's mean size, so a lack of growth, or etching, may be false even where they agree. This model missed our pass mark against published processes (70% of each outcome right, and temperatures within 50 K, better than guessing their median and 75% in order). So did an earlier version, whose cases guided its changes. It ran at its own doses, on flat faces, and is fitted to no case, but wasn't built blind to any. Growth counted, self-limited or not, at any temperature that the paper tried, unless one foreign solid stayed favoured. The figures are rev-vdW-DF2's. Its new cases are too few for a pass. Of 6 processes that grew the metal, it grew it in 3, but all of those are just old cases with one more dose. In 6 that grew an oxide or a nitride, it grew no metal, but nothing else either. For 7 precursors, its temperatures of decomposition were a mean 219 K from the published ones (42% of the absolute temperature; +162 K with its sign), or 120 K (23%; +40 K) if their carbon can become graphite, against 85 K for guessing their median. Many of the published ones are only upper bounds, and one is disputed. On the old cases, which are no test of the changes, it grew the metal in 19 of the 24 that did (RPBE in 4, and rev-vdW-DF2 in 2 if every adsorbate crowds every other), and wrongly in 3 of the 11 that didn't. It was off by 78 K (16%; +58 K) in 18 lowest reported temperatures of growth, against 47 K for guessing, and by 267 K (50%; +255 K) in 8 of decomposition, or 126 K (24%; +37 K) with graphite, against 86 K. Temperatures outside 50 to 650 °C count as those ends, and without graphite 9 of the 15 precursors didn't decompose below 650 °C. Most of the processes that grew the metal burn the ligands of Ru, Rh or Ir, and none confirms the model's growth from a chloride, or of a silicide or an aluminide. The model also missed our pass mark on published processes for Co, Cu, Ni, Pt, W and four nitrides, with no silicide or aluminide among them. They were listed beforehand, but the model was then changed after runs on closely related cycles, and a few weren't calculated. In rev-vdW-DF2 it grew the metal in 13 of 15 that did (7 if every adsorbate crowds every other, and 4 in RPBE), though two of those were only a Cu precursor's own decomposition. The count stayed at 13 until more of nitrogen's steps were added, which made it 14, but that came after these results had been seen, so the gain is no test. It grew the metal in just 2 of 12 more that had been set aside as poorer tests. It grew a conducting nitride in 2 of 10 that did, and only from 450 °C. Of 28 that gave an oxide, another nitride or nothing, it wrongly grew the conductor in 11 (4 with that crowding), and nothing in 14. With O₂ or O₃ as the only co-reactant, all 12 processes of Co, Cu, Ni and W really gave oxides, but it gave the metal in 7. It was off by a mean 122 K (23% of the absolute temperature; +89 K with its sign) in 11 lowest reported temperatures of growth, most of all on the nitrides, against 79 K for guessing their median. In 11 temperatures of decomposition, many only bounds and none on Cu or Ni, it was off by 264 K (51%; +264 K), or 135 K (26%; +84 K) with graphite, against 66 K. Those figures count as 650 °C the 2 that didn't grow below that, and the 7 that didn't decompose (1 with graphite)."], "members": [{"member": "CoSi(100)", "note": "None up to 923 K in RPBE. With shared crowding, 873 K. Any metal from the precursor by itself grows at this compound face's rates, though it would soon cover the face, so such growth may be false.", "rev-vdW-DF2": 823.0, "r²SCAN+rVV10": 798.0, "optB88-vdW": 748.0}, {"member": "CoSi₂(110)", "note": "None up to 923 K in rev-vdW-DF2, r²SCAN+rVV10 and RPBE. Any metal from the precursor by itself grows at this compound face's rates, though it would soon cover the face, so such growth may be false. ", "optB88-vdW": 923.0}, {"member": "CoSi₂(111)", "note": "None up to 923 K in r²SCAN+rVV10 and RPBE. With shared crowding, none. Any metal from the precursor by itself grows at this compound face's rates, though it would soon cover the face, so such growth may be false.", "rev-vdW-DF2": 873.0, "optB88-vdW": 598.0}], "agreement": {"margin": 25.0, "all methods": {"on_each_member's_sign": {"agree": 2, "disagree": 0}, "on_each_pair's_order": {"agree": 0, "disagree": 1}}, "rev-vdW-DF2 against optB88-vdW": {"on_each_member's_sign": {"agree": 2, "disagree": 0}, "on_each_pair's_order": {"agree": 0, "disagree": 1}, "mean_difference": 175.0, "mean_absolute_difference_as_percent_of_the_mean_size": 26.0, "mean_absolute_difference_in_changes_between_members_as_percent_of_their_mean_size": 133.3}}}, {"quantity": "the width of the film's window of self-limited growth up to 400 °C, in K (25 for each temperature in it)", "methods_and_checks": ["Our own mean-field simulations of thermal ALD on one face of the film, every 25 °C from 50 to 650 °C, with rate constants from plane-wave DFT: rev-vdW-DF2's structures and vibrations, and each functional's single points. Doses are 10 Pa of the precursor for 2 s and 100 Pa of each co-reactant for 10 s. optB88-vdW is close kin to rev-vdW-DF2, and RPBE has no dispersion, which can give a molecule a false barrier to landing. The model has only the film's own surface and buries free carbon only where a quantity says so, so it can miss the decomposition that ends a real window. It assumes that by-products never return, so that an uphill cycle can run, that a dose of Si or B limits itself, and that just one layer of a compound film can react in a cycle, and mixes freely. It also assumes that H and a co-reactant's own species don't crowd the precursor's, though in DFT's layers they do. Many windows rest on that, so a note gives rev-vdW-DF2's value with shared crowding where it differs. Each cycle has its own list of steps, whose choice can change a carbon-bearing precursor's growth hundreds of times, and decide whether there is any. A full layer can jam, since a step's products need their whole size in it, which can give a false lack of growth. Growth can be very sensitive to those sizes: making one residue 7% smaller cut one cycle's a hundredfold, and giving fragments that differ only in H their own sizes, in place of one, moved some onsets by over 200 K, in several functionals alike. Growth counts as the film's where it's near its composition, the precursor doesn't go on depositing with its residues, and no one foreign solid stays favoured, with over one atom a nm² of its foreign elements on the face, through all the doses (in unlimited growth, the precursor's) of the last cycle, or of most of the last ones where they swing. One usually is after some dose, so a real film may be impure. Growth doesn't count as self-limited where a longer dose of the precursor, or of a co-reactant with Al or Zn, was found to raise the deposit steeply, to several layers. All four functionals put every checked deposition from a halide, a carbonyl or RuO4 too far uphill, by about half of its enthalpy's mean size, so a lack of growth, or etching, may be false even where they agree. This model missed our pass mark against published processes (70% of each outcome right, and temperatures within 50 K, better than guessing their median and 75% in order). So did an earlier version, whose cases guided its changes. It ran at its own doses, on flat faces, and is fitted to no case, but wasn't built blind to any. Growth counted, self-limited or not, at any temperature that the paper tried, unless one foreign solid stayed favoured. The figures are rev-vdW-DF2's. Its new cases are too few for a pass. Of 6 processes that grew the metal, it grew it in 3, but all of those are just old cases with one more dose. In 6 that grew an oxide or a nitride, it grew no metal, but nothing else either. For 7 precursors, its temperatures of decomposition were a mean 219 K from the published ones (42% of the absolute temperature; +162 K with its sign), or 120 K (23%; +40 K) if their carbon can become graphite, against 85 K for guessing their median. Many of the published ones are only upper bounds, and one is disputed. On the old cases, which are no test of the changes, it grew the metal in 19 of the 24 that did (RPBE in 4, and rev-vdW-DF2 in 2 if every adsorbate crowds every other), and wrongly in 3 of the 11 that didn't. It was off by 78 K (16%; +58 K) in 18 lowest reported temperatures of growth, against 47 K for guessing, and by 267 K (50%; +255 K) in 8 of decomposition, or 126 K (24%; +37 K) with graphite, against 86 K. Temperatures outside 50 to 650 °C count as those ends, and without graphite 9 of the 15 precursors didn't decompose below 650 °C. Most of the processes that grew the metal burn the ligands of Ru, Rh or Ir, and none confirms the model's growth from a chloride, or of a silicide or an aluminide. The model also missed our pass mark on published processes for Co, Cu, Ni, Pt, W and four nitrides, with no silicide or aluminide among them. They were listed beforehand, but the model was then changed after runs on closely related cycles, and a few weren't calculated. In rev-vdW-DF2 it grew the metal in 13 of 15 that did (7 if every adsorbate crowds every other, and 4 in RPBE), though two of those were only a Cu precursor's own decomposition. The count stayed at 13 until more of nitrogen's steps were added, which made it 14, but that came after these results had been seen, so the gain is no test. It grew the metal in just 2 of 12 more that had been set aside as poorer tests. It grew a conducting nitride in 2 of 10 that did, and only from 450 °C. Of 28 that gave an oxide, another nitride or nothing, it wrongly grew the conductor in 11 (4 with that crowding), and nothing in 14. With O₂ or O₃ as the only co-reactant, all 12 processes of Co, Cu, Ni and W really gave oxides, but it gave the metal in 7. It was off by a mean 122 K (23% of the absolute temperature; +89 K with its sign) in 11 lowest reported temperatures of growth, most of all on the nitrides, against 79 K for guessing their median. In 11 temperatures of decomposition, many only bounds and none on Cu or Ni, it was off by 264 K (51%; +264 K), or 135 K (26%; +84 K) with graphite, against 66 K. Those figures count as 650 °C the 2 that didn't grow below that, and the 7 that didn't decompose (1 with graphite)."], "members": [{"member": "CoSi(100)", "note": "Any metal from the precursor by itself grows at this compound face's rates, though it would soon cover the face, so such growth may be false. ", "rev-vdW-DF2": 0.0, "r²SCAN+rVV10": 0.0, "optB88-vdW": 0.0, "RPBE": 0.0}, {"member": "CoSi₂(110)", "note": "Any metal from the precursor by itself grows at this compound face's rates, though it would soon cover the face, so such growth may be false. ", "rev-vdW-DF2": 0.0, "r²SCAN+rVV10": 0.0, "optB88-vdW": 0.0, "RPBE": 0.0}, {"member": "CoSi₂(111)", "note": "Any metal from the precursor by itself grows at this compound face's rates, though it would soon cover the face, so such growth may be false. Growth counts as self-limited at 425 to 625 °C in optB88-vdW, though it's unlimited at a lower temperature. Only thresholds tell the two apart, so it may still rise in step with the dose.", "rev-vdW-DF2": 0.0, "r²SCAN+rVV10": 0.0, "optB88-vdW": 0.0, "RPBE": 0.0}], "agreement": {"margin": 25.0, "all methods but RPBE": {"on_each_member's_sign": {"agree": 0, "disagree": 0, "too_close_to_tell": 3}, "on_each_pair's_order": {"agree": 0, "disagree": 0, "too_close_to_tell": 3}}, "all methods": {"on_each_member's_sign": {"agree": 0, "disagree": 0, "too_close_to_tell": 3}, "on_each_pair's_order": {"agree": 0, "disagree": 0, "too_close_to_tell": 3}}, "r²SCAN+rVV10 against rev-vdW-DF2": {"on_each_member's_sign": {"agree": 0, "disagree": 0, "too_close_to_tell": 3}, "on_each_pair's_order": {"agree": 0, "disagree": 0, "too_close_to_tell": 3}, "mean_difference": 0.0, "mean_absolute_difference_as_percent_of_the_mean_size": null, "mean_absolute_difference_in_changes_between_members_as_percent_of_their_mean_size": null}, "optB88-vdW against rev-vdW-DF2": {"on_each_member's_sign": {"agree": 0, "disagree": 0, "too_close_to_tell": 3}, "on_each_pair's_order": {"agree": 0, "disagree": 0, "too_close_to_tell": 3}, "mean_difference": 0.0, "mean_absolute_difference_as_percent_of_the_mean_size": null, "mean_absolute_difference_in_changes_between_members_as_percent_of_their_mean_size": null}, "RPBE against rev-vdW-DF2": {"on_each_member's_sign": {"agree": 0, "disagree": 0, "too_close_to_tell": 3}, "on_each_pair's_order": {"agree": 0, "disagree": 0, "too_close_to_tell": 3}, "mean_difference": 0.0, "mean_absolute_difference_as_percent_of_the_mean_size": null, "mean_absolute_difference_in_changes_between_members_as_percent_of_their_mean_size": null}}}]}